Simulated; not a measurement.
{"formula": "Ba2AgSb3", "space_group": "Fmmm", "property": "orbital make-up of the electronic states", "method": {"name": "r²SCAN+rVV10, with Löwdin's projections of the states", "program": "our DFT code", "known_error": "In our tests on 61 crystals, our DFT code and VASP agreed within 0.05 eV on a centre and 1 point on a share nine times in ten, but another choice of orbitals often changes a share by 10 to 60% of itself, and typically moves a centre by 0.1 eV, or by 0.3 for an early metal's d and 0.7 for a metal's p."}, "notes": ["Our DFT code projects the states on free atoms' orbitals, made orthogonal by Löwdin's method, and our own script averages over energy, so counts and shares are approximate.", "A shell's centre is the mean energy of the middle 80% of its filled states, over all its element's atoms, and its marks are the means around their 10% and 90% points. Its count includes its share of the bonds, so a formally empty shell has one too.", "Energies are from the Fermi level, and states are counted down to −12 eV, or −17 for Ba 5p, Sb 5s and Sb 5p. A shell may have gaps between its marks, so its centre is a mean and needn't be a level. Weight in a distant band can pull a mark far out, and the centre too.", "Densities of states are of both spins, and are converged to about 5%, except beside narrow peaks and in dips. Those at the Fermi level are averaged over about 0.1 eV, so beside a steep edge they take in its tail.", "The rest of the states lies in shells that aren't named, such as most elements' outer s, or in no orbital, as between the atoms. Most metals' empty p shells aren't projected on, so their neighbours' counts and shares take in part of that weight.", "The empty d shell of Ba is projected on for the shares, and not for the counts.", "The d shell of Ba is wide enough to take in part of the neighbours' states, so its weight at the Fermi level can be too high.", "These states are calculated without spin–orbit coupling, which would split Ba 5p and Sb 5p."], "structure": {"cell": {"a": 9.654, "b": 10.48, "c": 16.171}, "sites": [["Ba", "8f", 0.25, 0.25, 0.25], ["Ba", "8g", 0.2414, 0, 0], ["Ag", "8i", 0, 0, 0.325], ["Sb", "8i", 0, 0, 0.159], ["Sb", "16m", 0, 0.2203, 0.4114]], "relaxed_in": "r²SCAN+rVV10", "starting_structure": "a guess, made by putting other elements into a known structure and scaling its cell"}, "values": {"filled_shells": {"Ba 5p": {"electrons_per_atom": 6.0, "centre_eV": -13.96, "lower_mark_eV": -14.1, "upper_mark_eV": -13.7}, "Ag 4d": {"electrons_per_atom": 9.8, "centre_eV": -5.22, "lower_mark_eV": -5.6, "upper_mark_eV": -4.4}, "Sb 5s": {"electrons_per_atom": 1.8, "centre_eV": -9.3, "lower_mark_eV": -10.7, "upper_mark_eV": -5.1}, "Sb 5p": {"electrons_per_atom": 4.1, "centre_eV": -2.47, "lower_mark_eV": -5.8, "upper_mark_eV": -0.7}}, "states_at_the_fermi_level_per_eV_per_atom": 0.3, "mean_states_per_eV_per_atom_in_ranges_from_the_fermi_level": {"−1.5 to 0 eV": 0.49, "−0.3 to 0 eV": 0.3, "0 to 0.3 eV": 0.29, "0 to 1.5 eV": 0.42}, "shares_at_the_fermi_level_percent": {"Sb 5p": 61, "Ba 5d": 20, "Sb 5s": 8, "Ag 4d": 1, "the rest": 9}, "states_at_the_fermi_level_per_eV_per_atom_of_its_element": {"Ba 5d": 0.18, "Ag 4d": 0.026, "Sb 5s": 0.049, "Sb 5p": 0.36}}, "ground_state": {"method": "r²SCAN+rVV10", "program": "our DFT code", "energy_above_hull_meV_per_atom": 94, "magnetic_order": "none"}, "notes_on_the_results": {"notes": ["Within 1.5 eV of the Fermi level the density of states, per eV and atom and averaged over about 0.1 eV, is highest (0.73) at −1.40 eV. Within 1.5 eV of the Fermi level it is lowest (0.20) at +0.45 eV."]}, "run_times": {"this_property": ["Our DFT code, r²SCAN+rVV10 single point with density of states, 2 runs (12 atoms, 6×6×6 k-mesh, 10×10×10 k-mesh for the density of states): 48 to 78 s each on 16 vCPUs.", "Of these, the runs added for the analysis of the shells (methods run: r²SCAN+rVV10) used 21 vCPU-minutes.", "Of these, the runs added for the analysis of the Fermi level (methods run: r²SCAN+rVV10) used 13 vCPU-minutes.", "A calculation may also rest on runs that weren't added for it."]}}